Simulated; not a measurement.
{"property": "nucleation of a metal on a surface: a small cluster, flat against heaped", "metal": "Cu", "atoms": 2, "substrate": "bare monoclinic HfO₂(-111)", "series": ["Cu clusters on bare monoclinic HfO₂(-111), by the number of atoms", "Clusters of 2 atoms on bare monoclinic HfO₂(-111), by the metal", "Clusters of 2 Cu atoms, by the substrate"], "slab": "The slab was cut from the bulk crystal, with 3 trilayers, of which the lowest is held. Its back is bare and relaxed. Its cell has 108 atoms.", "method": "Plane-wave PAW DFT, with a dipole correction, a 2×2 k-mesh and 0.03 eV of Gaussian smearing, from which the energies are extrapolated to none. r²SCAN+rVV10 (cutoff 570 eV) chose the structures. PBEsol (510 eV) and rev-vdW-DF2 (510 eV) relaxed those again wherever they give a value, with no wider search. All are on r²SCAN+rVV10's lattice. HSE06+D3(BJ) (510 eV) gives single points on r²SCAN+rVV10's structures. In the DFT code each final energy had a search for lower electronic states with collinear spins, which doesn't try every magnetic order. There is no spin–orbit, zero-point or thermal term, and no vibrations were calculated. The free atom is in each method's lowest state, which needn't be the real atom's.", "search": "The learned potentials PET-MAD-S v1.6.0 and PET-OMat-S v1.0.0 (with D3) and a third one relaxed 350 random, grown and altered starts, and any that split or came within 4.3 Å of its periodic image was dropped. r²SCAN+rVV10 at 450 eV on a 1×1 k-mesh shifted off Γ began to relax 17 of their low structures, and went on with 8, of which 2 had the full settings. A potential also chose some of the relaxations' steps, but every structure here ends on DFT's own forces (at most 0.06 eV/Å, or 0.08 in the other relaxed methods).", "definitions": "A cluster is heaped if an atom sits on top of others, or stands over 1.2 Å above one and clearly further from the slab, so an upright one counts. Any other is called flat, and can be tilted, puckered or even three-dimensional. Either may be a saddle. One under which a bond of the slab has parted counts apart, as reacted. Reactions, alloying and defects weren't searched for. But for their difference, the energies are of the lower of flat and heaped, and a positive binding is a gain.", "known_errors": "This method missed our own marks against measurements. In r²SCAN+rVV10, dimers' binding on metals had a median error of 47% (0.09 eV; always guessing the measured median gives 34%), too strong in 6 of 14, with the right sign in 10 of 11 changes over 0.1 eV. Lone atoms' binding, nearly all on metals, had a median error of 26% (0.53 eV; always guessing the measured median gives 15%), too strong in 21 of 26, with the right sign in 48 of 62 changes over 0.1 eV. Whether the flat cluster of six is the lower gave the observed wetting in 50 of 59 pairs, and wrongly said 'wets' in 9 and 'does not wet' in 0, while guessing that metals alone are wetted gets 50. No nitride, silica or passivated face was among these. A search of twice the effort from another seed, on 25 random pairs of this sort, ended over 0.1 eV lower for 8 of 129 structures and as much higher for 1 (by at most 1.2 eV, or 11% of that one's binding against free atoms). It found 6 forms that the first hadn't, and missed 3. With a denser mesh (and a metal one layer thicker) or a wider sheet, the binding per atom of 12 clusters of four against free atoms moved by at most 0.09 eV (2%). Heaped less flat moved by at most 0.11 eV (10% of its mean size), but for one case whose new search missed the lowest heap, by 2.0 eV.", "energies_eV": {"binding per atom, against lone adatoms": {"r²SCAN+rVV10": 0.82, "PBEsol": 0.96, "rev-vdW-DF2": 0.89, "HSE06+D3(BJ)": 0.79}, "binding of the last atom, against a lone adatom": {"r²SCAN+rVV10": 1.65, "PBEsol": 1.92, "rev-vdW-DF2": 1.79, "HSE06+D3(BJ)": 1.58}, "energy per atom over the bulk metal": {"r²SCAN+rVV10": 1.64, "PBEsol": 1.65, "rev-vdW-DF2": 1.44}, "binding per atom, against free atoms": {"r²SCAN+rVV10": 2.49, "PBEsol": 2.43, "rev-vdW-DF2": 2.16, "HSE06+D3(BJ)": 2.08}}, "agreement_on_the_sign": {"binding per atom, against lone adatoms": "all 4 methods agree"}, "forms_not_found": {"heaped": "Of the heaped structures that r²SCAN+rVV10 followed, 6 became flat."}, "structures_in_r²SCAN+rVV10": {"surface_cell_ang": [[11.87, 0.0], [-4.94, 11.03]], "flat": {"shape": "a line", "raised_atoms": 0, "distances_between_neighbours_ang": [2.27], "each_atom's_nearest_in_the_slab_ang": ["O 2.08", "O 1.97"], "heights_over_the_clean_slab's_highest_atom_but_H_ang": [0.99, 0.94], "largest_move_of_a_slab_atom_but_H_ang": 0.46, "bader_charge_e": 0.1, "atoms'_Hirshfeld_moments_muB": [0.0, 0.0], "moment_of_the_cell_muB": 0.0, "highest_filled_and_lowest_empty_level_on_the_mesh_from_the_vacuum_eV": [-5.31, -2.57], "binding_within_the_cluster_lifted_off_and_frozen_eV": 2.23, "binding_of_that_frozen_cluster_to_the_slab_eV": 2.76, "distance_to_its_periodic_image_ang": 9.9, "atoms_from_its_middle_ang": ["Cu 0.67 -0.92 0.03", "Cu -0.67 0.92 -0.03"], "nearest_slab_atoms_ang": ["O -1.33 2.54 -0.93", "O 1.63 -2.03 -1.44", "Hf -0.33 -1.50 -2.36", "Hf -0.17 1.88 -2.50", "O -1.52 0.30 -2.56", "O 1.67 1.89 -1.48", "Hf 2.79 -0.01 -1.84", "O 0.96 0.02 -3.10"]}}, "states_in_HSE06+D3(BJ)": {"flat": {"moment_of_the_cell_muB": 0.0, "highest_filled_and_lowest_empty_level_on_the_mesh_from_the_vacuum_eV": [-5.51, -2.14]}, "clean slab": {"band_edges_from_the_vacuum_on_a_2x2_mesh_through_Gamma_eV": [-7.52, -1.91]}}, "lone_adatom": {"binding_against_the_free_atom_eV": {"r²SCAN+rVV10": 1.67, "PBEsol": 1.47, "rev-vdW-DF2": 1.27, "HSE06+D3(BJ)": 1.29}, "in_r²SCAN+rVV10": {"each_atom's_nearest_in_the_slab_ang": ["O 1.89"], "heights_over_the_clean_slab's_highest_atom_but_H_ang": [0.85], "largest_move_of_a_slab_atom_but_H_ang": 0.33, "bader_charge_e": 0.09, "atoms'_Hirshfeld_moments_muB": [0.6], "moment_of_the_cell_muB": 1.0, "highest_filled_and_lowest_empty_level_on_the_mesh_from_the_vacuum_eV": [-4.68, -3.2]}}, "free_atom's_unpaired_electrons": {"r²SCAN+rVV10": 1.0, "PBEsol": 1.0, "rev-vdW-DF2": 1.0, "HSE06+D3(BJ)": 1.0}, "bulk_metal_cohesive_energy_eV": {"r²SCAN+rVV10": 4.14, "PBEsol": 4.08, "rev-vdW-DF2": 3.6}, "clean_slab_in_r²SCAN+rVV10": {"band_edges_from_the_vacuum_on_a_2x2_mesh_through_Gamma_eV": [-6.84, -2.35]}, "run_times": ["relaxations with a learned potential, and not DFT, 5 runs (109 to 110 atoms): 1 to 12 s each on one shared H100.", "search for a cluster's structures on the learned potential PET-MAD-S v1.6.0, 2 runs (109 to 110 atoms): 430 to 605 s each on 8 vCPUs (AMD EPYC, Intel Xeon).", "search for a cluster's structures on the learned potential PET-OMat-S v1.0.0, 2 runs (109 to 110 atoms): 277 to 450 s each on 8 vCPUs (AMD EPYC).", "r²SCAN+rVV10 points of a first look at a cluster, in the DFT code, 11 runs (109 to 110 atoms): 202 to 306 s each on 8 vCPUs (AMD EPYC).", "r²SCAN+rVV10 points of a first look at a cluster (first steps chosen on PET-MAD-S v1.6.0, corrected to them), in the DFT code, 7 runs (109 to 110 atoms): 229 to 382 s each on 8 vCPUs (AMD EPYC).", "r²SCAN+rVV10 points of a first look at a cluster (first steps chosen on PET-OMat-S v1.0.0, corrected to them), in the DFT code, 10 runs (109 to 110 atoms): 232 to 440 s each on 8 vCPUs (AMD EPYC, Intel Xeon).", "r²SCAN+rVV10 points that relax a cluster, in the DFT code, 5 runs (109 to 110 atoms): 212 to 262 s each on 8 vCPUs (AMD EPYC).", "r²SCAN+rVV10 points that relax a cluster (first steps chosen on PET-OMat-S v1.0.0, corrected to them), in the DFT code, 3 runs (110 atoms): 346 to 505 s each on 8 vCPUs (AMD EPYC).", "r²SCAN+rVV10 points that relax a cluster (first steps chosen on PET-MAD-S v1.6.0, corrected to them), in the DFT code, 3 runs (109 to 110 atoms): 481 to 1,046 s each on 8 vCPUs (AMD EPYC).", "r²SCAN+rVV10 points that relax a cluster, with the search for lower states (first steps chosen on PET-MAD-S v1.6.0, corrected to them), in the DFT code (110 atoms): 652 s on 16 vCPUs (AMD EPYC).", "r²SCAN+rVV10 points that relax a cluster, with the search for lower states, in the DFT code, 2 runs (109 to 110 atoms): 817 to 1,018 s each on 16 vCPUs (AMD EPYC).", "PBEsol points that relax a cluster, with the search for lower states (first steps chosen on PET-MAD-S v1.6.0, corrected to them), in the DFT code (110 atoms): 266 s on 16 vCPUs (AMD EPYC).", "rev-vdW-DF2 points that relax a cluster, with the search for lower states (first steps chosen on PET-MAD-S v1.6.0, corrected to them), in the DFT code (110 atoms): 370 s on 16 vCPUs (AMD EPYC).", "HSE06+D3(BJ) single point of a cluster on its slab, with the search for lower states, in the DFT code, 2 runs (109 to 110 atoms): 80 to 90 s each on one H200.", "r²SCAN+rVV10 single points of a cluster lifted off its slab, with the search for lower states, in the DFT code (2 atoms): 43 s on 8 vCPUs (AMD EPYC).", "r²SCAN+rVV10 relaxation of a clean slab (108 atoms): 353 s on 16 vCPUs (AMD EPYC).", "test of whether clusters break a slab's bonds, on the learned potential PET-MAD-S v1.6.0 (112 atoms): 255 s on 4 vCPUs (Intel Xeon).", "test of whether clusters break a slab's bonds, on the learned potential PET-OMat-S v1.0.0 (112 atoms): 205 s on 4 vCPUs (Intel Xeon).", "drawing of a cluster's random starts, 14 runs (109 to 114 atoms): 1 to 3 s each on 4 vCPUs (AMD EPYC).", "PBEsol relaxation of a clean slab, 2 runs (108 atoms): 50 to 159 s each on 16 vCPUs (AMD EPYC).", "PBEsol points that relax a cluster, with the search for lower states, in the DFT code (109 atoms): 407 s on 16 vCPUs (AMD EPYC).", "rev-vdW-DF2 relaxation of a clean slab, 2 runs (108 atoms): 60 to 187 s each on 16 vCPUs (AMD EPYC).", "rev-vdW-DF2 points that relax a cluster, with the search for lower states, in the DFT code (109 atoms): 381 s on 16 vCPUs (AMD EPYC).", "r²SCAN+rVV10 single point of a clean slab, with the search for lower states, in the DFT code (108 atoms): 292 s on 16 vCPUs (AMD EPYC).", "r²SCAN+rVV10 states of a free atom in the DFT code (1 atoms): 40 s on 8 vCPUs (AMD EPYC).", "r²SCAN+rVV10 relaxation of a bulk metal in the DFT code (1 atoms): 10 s on 8 vCPUs (AMD EPYC).", "r²SCAN+rVV10 single point of a clean slab, for its band edges, in the DFT code (108 atoms): 10 s on one H200.", "PBEsol single point of a clean slab, with the search for lower states, in the DFT code (108 atoms): 125 s on 16 vCPUs (AMD EPYC).", "PBEsol states of a free atom in the DFT code (1 atoms): 11 s on 8 vCPUs (AMD EPYC).", "PBEsol relaxation of a bulk metal in the DFT code (1 atoms): 8 s on 8 vCPUs (AMD EPYC).", "rev-vdW-DF2 single point of a clean slab, with the search for lower states, in the DFT code (108 atoms): 132 s on 16 vCPUs (AMD EPYC).", "rev-vdW-DF2 states of a free atom in the DFT code (1 atoms): 20 s on 8 vCPUs (AMD EPYC).", "rev-vdW-DF2 relaxation of a bulk metal in the DFT code (1 atoms): 8 s on 8 vCPUs (AMD EPYC).", "HSE06+D3(BJ) single point of a clean slab, with the search for lower states, in the DFT code (108 atoms): 84 s on one H200.", "HSE06+D3(BJ) states of a free atom in the DFT code (1 atoms): 29 s on 8 vCPUs (AMD EPYC).", "HSE06+D3(BJ) single point of a clean slab, for its band edges, in the DFT code (108 atoms): 15 s on one H200."]}